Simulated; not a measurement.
{"series": "Local modes of Si on a site of Hf paired with another defect, in Hf₀.₅Zr₀.₅O₂ in hafnia's polar orthorhombic form, with Hf and Zr in alternate (001) planes", "what_changes": "the partner, with the pair's charge", "about": "These values are gathered from the members' own records, and the series may have further members that aren't given here. A pair of members is compared in the methods that have both. The methods disagree on it if two put it in opposite orders, each by more than any stated margin, and it's otherwise too close to tell if one is within that margin. Signs are counted likewise. A percentage is null where the mean size is within the margin. Agreement between methods doesn't show that they're right.", "quantities": [{"quantity": "the harmonic wavenumber of the highest local vibrational mode of the defect's light atoms and their neighbours, in cm⁻¹", "methods_and_checks": ["Plane-wave PAW DFT in VASP, by finite displacements, in cells of 64 to 224 sites. Each method relaxes the defect itself, on one fixed lattice. A mode counts as local only outside the host's phonon bands, so a defect with none may still vibrate faster than one whose mode lies in a gap between them. Another method's value is for the mode that is highest in r²SCAN, though it may not be that method's own highest. It's r²SCAN's value times their ratio, which may be from a smaller cell or fewer k-points. A small v is a vacancy. For modes of heavier atoms, r²SCAN passed a check against 45 measured lines in semiconductors, with none in an oxide. It found no mode for one. Its harmonic values of the rest were 2.0% off on average and 9% at worst, and its changes between defects in one host were 8% off, with the right sign in 269 of the 270 that were over 3%. HSE06 was about 2% off, and PBEsol and RPBE 3 to 4% too low."], "members": [{"member": "Si_Hf–v_Hf(-4)", "note": "In r²SCAN it lies 33% above the host's phonon bands. The light atom with the largest share is Si (39%), which is nearest to O at 1.58 Å and O at 1.65 Å.", "r²SCAN": 1045.0, "HSE06": 1052.0, "PBEsol": 1016.0, "RPBE": 1028.0}, {"member": "Si_Hf–v_O(+2)", "note": "In r²SCAN it lies 7% above the host's phonon bands. The light atom with the largest share is Si (28%), which is nearest to O at 1.67 Å and O at 1.68 Å.", "r²SCAN": 837.0, "HSE06": 841.0, "PBEsol": 806.0, "RPBE": 818.0}, {"member": "Si_Hf–v_O(-1)", "note": "In r²SCAN no such mode was found."}, {"member": "Si_Hf–v_O(-2)", "note": "In r²SCAN no such mode was found."}, {"member": "Si_Hf–v_O(0)", "note": "In r²SCAN no such mode was found. Its form may be metastable in r²SCAN."}, {"member": "Si_Hf–v_Zr(-4)", "note": "In r²SCAN it lies 34% above the host's phonon bands. The light atom with the largest share is Si (36%), which is nearest to O at 1.58 Å and O at 1.63 Å.", "r²SCAN": 1053.0, "HSE06": 1061.0, "PBEsol": 1025.0, "RPBE": 1034.0}, {"member": "F_O–Si_Hf(+1)", "note": "In r²SCAN it lies 25% above the host's phonon bands. The light atom with the largest share is Si (45%), which is nearest to O at 1.62 Å and O at 1.63 Å.", "r²SCAN": 981.0, "HSE06": 987.0, "PBEsol": 950.0, "RPBE": 968.0}, {"member": "Mg_Hf–Si_Hf(-2)", "note": "In r²SCAN it lies 28% above the host's phonon bands. The light atom with the largest share is Si (43%), which is nearest to O at 1.60 Å and O at 1.64 Å.", "r²SCAN": 1001.0, "HSE06": 1006.0, "PBEsol": 971.0, "RPBE": 989.0}, {"member": "Al_Hf–Si_Hf(-1)", "note": "In r²SCAN it lies 16% above the host's phonon bands. The light atom with the largest share is Si (36%), which is nearest to O at 1.64 Å and O at 1.65 Å.", "r²SCAN": 913.0, "HSE06": 921.0, "PBEsol": 883.0, "RPBE": 888.0}, {"member": "Al_Zr–Si_Hf(-1)", "note": "In r²SCAN no such mode was found."}, {"member": "Si_Hf–Si_Hf(0)", "note": "In r²SCAN it lies 6% above the host's phonon bands, but so near them that the longest longitudinal optical waves, which the cell lacks, may reach it. It's mostly a motion of the atoms about the light ones.", "r²SCAN": 828.0, "HSE06": 829.0, "PBEsol": 803.0, "RPBE": 816.0}, {"member": "Sc_Hf–Si_Hf(-1)", "note": "In r²SCAN it lies 13% above the host's phonon bands. The light atom with the largest share is Si (18%), which is nearest to O at 1.65 Å and O at 1.67 Å. Its form may be metastable in r²SCAN.", "r²SCAN": 885.0, "HSE06": 895.0, "PBEsol": 839.0}, {"member": "Ga_Hf–Si_Hf(-1)", "note": "In r²SCAN it lies 16% above the host's phonon bands. The light atom with the largest share is Si (35%), which is nearest to O at 1.64 Å and O at 1.66 Å.", "r²SCAN": 906.0, "HSE06": 916.0, "PBEsol": 876.0, "RPBE": 880.0}, {"member": "Si_Hf–Sr_Hf(-2)", "note": "In r²SCAN it lies 13% above the host's phonon bands. The light atom with the largest share is Si (22%), which is nearest to O at 1.66 Å and O at 1.66 Å.", "r²SCAN": 885.0, "HSE06": 891.0, "PBEsol": 847.0, "RPBE": 854.0}, {"member": "La_Zr–Si_Hf(-1)", "note": "In r²SCAN it lies 10% above the host's phonon bands. The light atom with the largest share is Si (26%), which is nearest to O at 1.66 Å and O at 1.67 Å.", "r²SCAN": 859.0, "HSE06": 868.0, "PBEsol": 826.0, "RPBE": 826.0}, {"member": "Si_Hf–Ta_Hf(+1)", "note": "In r²SCAN it lies 13% above the host's phonon bands. The light atom with the largest share is Si (34%), which is nearest to O at 1.64 Å and O at 1.67 Å.", "r²SCAN": 885.0, "HSE06": 902.0, "PBEsol": 844.0, "RPBE": 828.0}, {"member": "Si_Hf–Ta_Hf(-1)", "note": "In r²SCAN no such mode was found."}, {"member": "Si_Hf–W_Hf(+1)", "note": "In r²SCAN it lies 13% above the host's phonon bands. The light atom with the largest share is Si (28%), which is nearest to O at 1.64 Å and O at 1.67 Å.", "r²SCAN": 887.0, "HSE06": 898.0, "PBEsol": 850.0, "RPBE": 827.0}, {"member": "Si_Hf–W_Hf(+2)", "note": "In r²SCAN it lies 13% above the host's phonon bands. The light atom with the largest share is Si (24%), which is nearest to O at 1.65 Å and O at 1.67 Å.", "r²SCAN": 887.0, "HSE06": 893.0, "PBEsol": 855.0, "RPBE": 855.0}, {"member": "Si_Hf–W_Hf(0)", "note": "In r²SCAN it lies 12% above the host's phonon bands. The light atom with the largest share is Si (33%), which is nearest to O at 1.64 Å and O at 1.67 Å.", "r²SCAN": 881.0, "HSE06": 904.0, "PBEsol": 840.0}], "agreement": {"margin": 10.0, "all methods": {"on_each_member's_sign": {"agree": 15, "disagree": 0}, "on_each_pair's_order": {"agree": 81, "disagree": 2, "too_close_to_tell": 22}}, "HSE06 against r²SCAN": {"on_each_member's_sign": {"agree": 15, "disagree": 0}, "on_each_pair's_order": {"agree": 87, "disagree": 0, "too_close_to_tell": 18}, "mean_difference": 8.73, "mean_absolute_difference_as_percent_of_the_mean_size": 1.0, "mean_absolute_difference_in_changes_between_members_as_percent_of_their_mean_size": 7.3}, "PBEsol against r²SCAN": {"on_each_member's_sign": {"agree": 15, "disagree": 0}, "on_each_pair's_order": {"agree": 87, "disagree": 0, "too_close_to_tell": 18}, "mean_difference": -33.5, "mean_absolute_difference_as_percent_of_the_mean_size": 3.7, "mean_absolute_difference_in_changes_between_members_as_percent_of_their_mean_size": 8.5}, "RPBE against r²SCAN": {"on_each_member's_sign": {"agree": 13, "disagree": 0}, "on_each_pair's_order": {"agree": 63, "disagree": 0, "too_close_to_tell": 15}, "mean_difference": -27.4, "mean_absolute_difference_as_percent_of_the_mean_size": 3.0, "mean_absolute_difference_in_changes_between_members_as_percent_of_their_mean_size": 20.1}}}]}